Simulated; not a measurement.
{"series": "Interstitials diffusing along the (211) twin boundary of MoSi2 (C11b)", "what_changes": "the moving element", "about": "These values are gathered from the members' own records, and the series may have further members that aren't given here. A pair of members is compared in the methods that have both. The methods disagree on it if two put it in opposite orders, each by more than any stated margin, and it's otherwise too close to tell if one is within that margin. Signs are counted likewise. A percentage is null where the mean size is within the margin. Agreement between methods doesn't show that they're right.", "quantities": [{"quantity": "migration barrier in the easiest direction, in eV", "methods_and_checks": ["r²SCAN forms and saddles in the DFT code, from a learned potential's search, with the other methods as single points on those structures, scaled to their own lattices. They're at 0 K, with one defect in a small periodic cell. Each migration barrier counts from the lowest state in its own cell, so a boundary that binds the mover can have a higher one than the crystal and still carry more. A migration barrier leaves out the cost of forming the defect. Antisites weren't sought beside a guest, while one of the host's own defects stands for any small group that was found with that atom less or more. Too few measurements could be compared to pass or fail our migration barriers in conducting compounds. The mean error of r²SCAN was 1.56 eV for 3 loosely measured activation energies of guests in films of TiN (205% of their size, with all of ours too high). Such measurements disagree widely, and a film may have open gaps between its grains."], "members": [{"member": "H as an interstitial", "r²SCAN": 0.43, "PBEsol": 0.48, "RPBE": 0.42}, {"member": "B as an interstitial", "note": "For B as an interstitial, at the boundary: its lowest form also has Si of the clean cell over 0.7 Å from any site, as when the guest pushes an atom aside or takes its place.", "r²SCAN": 1.18, "PBEsol": 0.99}, {"member": "N as an interstitial", "PBEsol": 0.9, "RPBE": 0.86}, {"member": "O as an interstitial", "r²SCAN": 1.11, "PBEsol": 1.09}, {"member": "F as an interstitial", "note": "For F as an interstitial, at the boundary: its lowest form also has Si of the clean cell over 0.7 Å from any site, as when the guest pushes an atom aside or takes its place.", "r²SCAN": 1.1, "RPBE": 1.03}, {"member": "the Si interstitial", "r²SCAN": 0.9, "RPBE": 0.87}, {"member": "the Mo interstitial", "note": "At the boundary its lowest form is Mo on Si and what that has displaced, which in r²SCAN is 0.22 eV under the lowest listed one with no antisite. For the Mo interstitial, at the boundary: its lowest form has an atom on another element's site, and might come apart. For the Mo interstitial, at the boundary: its highest hop along [1-20] moves 4 atoms at once, by 7.6 Å in all, in a cell only 8.4 Å wide, so its barrier may depend on that width.", "r²SCAN": 2.38, "PBEsol": 2.4, "RPBE": 2.26}]}, {"quantity": "segregation energy of the lowest state, in eV (negative where it's bound)", "methods_and_checks": ["r²SCAN forms and saddles in the DFT code, from a learned potential's search, with the other methods as single points on those structures, scaled to their own lattices. They're at 0 K, with one defect in a small periodic cell. Each migration barrier counts from the lowest state in its own cell, so a boundary that binds the mover can have a higher one than the crystal and still carry more. A migration barrier leaves out the cost of forming the defect. Antisites weren't sought beside a guest, while one of the host's own defects stands for any small group that was found with that atom less or more. Too few measurements could be compared to pass or fail our migration barriers in conducting compounds. The mean error of r²SCAN was 1.56 eV for 3 loosely measured activation energies of guests in films of TiN (205% of their size, with all of ours too high). Such measurements disagree widely, and a film may have open gaps between its grains. The perfect crystal's energy, from which a segregation energy counts, is corrected to a cell of 432 sites, by a method's own change there, or else by that of r²SCAN (or RPBE, for RPBE+D4). In MoSi2 and WSi2 a defect's energy can converge slowly with the cell's size. So a weak binding's sign may differ at a lower coverage. "], "members": [{"member": "H as an interstitial", "r²SCAN": -0.66, "PBEsol": -0.73, "RPBE": -0.68}, {"member": "B as an interstitial", "note": "For B as an interstitial, at the boundary: its lowest form also has Si of the clean cell over 0.7 Å from any site, as when the guest pushes an atom aside or takes its place.", "r²SCAN": -1.2, "PBEsol": -1.05, "RPBE": -1.15}, {"member": "N as an interstitial", "r²SCAN": -2.37, "PBEsol": -1.92, "RPBE": -1.96}, {"member": "O as an interstitial", "r²SCAN": -2.15, "PBEsol": -1.87, "RPBE": -1.91}, {"member": "F as an interstitial", "note": "For F as an interstitial, at the boundary: its lowest form also has Si of the clean cell over 0.7 Å from any site, as when the guest pushes an atom aside or takes its place.", "r²SCAN": -2.89, "PBEsol": -2.96, "RPBE": -2.82}, {"member": "the Si interstitial", "r²SCAN": -3.3, "PBEsol": -3.44, "RPBE": -3.28}, {"member": "the Mo interstitial", "note": "At the boundary its lowest form is Mo on Si and what that has displaced, which in r²SCAN is 0.22 eV under the lowest listed one with no antisite. For the Mo interstitial, at the boundary: its lowest form has an atom on another element's site, and might come apart. For the Mo interstitial, at the boundary: its highest hop along [1-20] moves 4 atoms at once, by 7.6 Å in all, in a cell only 8.4 Å wide, so its barrier may depend on that width.", "r²SCAN": -4.82, "PBEsol": -4.9, "RPBE": -4.58}], "agreement": {"margin": 0.05, "all methods": {"on_each_member's_sign": {"agree": 7, "disagree": 0}, "on_each_pair's_order": {"agree": 20, "disagree": 0}}, "PBEsol against r²SCAN": {"on_each_member's_sign": {"agree": 7, "disagree": 0}, "on_each_pair's_order": {"agree": 20, "disagree": 0}, "mean_difference": 0.0743, "mean_absolute_difference_as_percent_of_the_mean_size": 7.1, "mean_absolute_difference_in_changes_between_members_as_percent_of_their_mean_size": 15.6}, "RPBE against r²SCAN": {"on_each_member's_sign": {"agree": 7, "disagree": 0}, "on_each_pair's_order": {"agree": 20, "disagree": 0}, "mean_difference": 0.144, "mean_absolute_difference_as_percent_of_the_mean_size": 6.0, "mean_absolute_difference_in_changes_between_members_as_percent_of_their_mean_size": 11.0}}}, {"quantity": "migration barrier in the easiest direction less the perfect crystal's, in eV", "methods_and_checks": ["r²SCAN forms and saddles in the DFT code, from a learned potential's search, with the other methods as single points on those structures, scaled to their own lattices. They're at 0 K, with one defect in a small periodic cell. Each migration barrier counts from the lowest state in its own cell, so a boundary that binds the mover can have a higher one than the crystal and still carry more. A migration barrier leaves out the cost of forming the defect. Antisites weren't sought beside a guest, while one of the host's own defects stands for any small group that was found with that atom less or more. Too few measurements could be compared to pass or fail our migration barriers in conducting compounds. The mean error of r²SCAN was 1.56 eV for 3 loosely measured activation energies of guests in films of TiN (205% of their size, with all of ours too high). Such measurements disagree widely, and a film may have open gaps between its grains."], "members": [{"member": "H as an interstitial", "r²SCAN": 0.07, "PBEsol": 0.06, "RPBE": 0.06}, {"member": "B as an interstitial", "note": "For B as an interstitial, at the boundary: its lowest form also has Si of the clean cell over 0.7 Å from any site, as when the guest pushes an atom aside or takes its place."}, {"member": "N as an interstitial", "r²SCAN": 0.01, "PBEsol": -0.04, "RPBE": -0.01}, {"member": "O as an interstitial", "r²SCAN": 0.25, "PBEsol": 0.21, "RPBE": 0.2}, {"member": "F as an interstitial", "note": "For F as an interstitial, at the boundary: its lowest form also has Si of the clean cell over 0.7 Å from any site, as when the guest pushes an atom aside or takes its place.", "r²SCAN": 0.64, "PBEsol": 0.94, "RPBE": 0.74}, {"member": "the Si interstitial", "r²SCAN": 0.48, "PBEsol": 0.54, "RPBE": 0.48}, {"member": "the Mo interstitial", "note": "At the boundary its lowest form is Mo on Si and what that has displaced, which in r²SCAN is 0.22 eV under the lowest listed one with no antisite. For the Mo interstitial, at the boundary: its lowest form has an atom on another element's site, and might come apart. For the Mo interstitial, at the boundary: its highest hop along [1-20] moves 4 atoms at once, by 7.6 Å in all, in a cell only 8.4 Å wide, so its barrier may depend on that width."}]}, {"quantity": "activation energy of that mover's dilute flux in the easiest direction less the perfect crystal's, in eV (with the segregation energy counted)", "methods_and_checks": ["r²SCAN forms and saddles in the DFT code, from a learned potential's search, with the other methods as single points on those structures, scaled to their own lattices. They're at 0 K, with one defect in a small periodic cell. Each migration barrier counts from the lowest state in its own cell, so a boundary that binds the mover can have a higher one than the crystal and still carry more. A migration barrier leaves out the cost of forming the defect. Antisites weren't sought beside a guest, while one of the host's own defects stands for any small group that was found with that atom less or more. Too few measurements could be compared to pass or fail our migration barriers in conducting compounds. The mean error of r²SCAN was 1.56 eV for 3 loosely measured activation energies of guests in films of TiN (205% of their size, with all of ours too high). Such measurements disagree widely, and a film may have open gaps between its grains. The perfect crystal's energy, from which a segregation energy counts, is corrected to a cell of 432 sites, by a method's own change there, or else by that of r²SCAN (or RPBE, for RPBE+D4). In MoSi2 and WSi2 a defect's energy can converge slowly with the cell's size. So a weak binding's sign may differ at a lower coverage. "], "members": [{"member": "H as an interstitial", "r²SCAN": -0.59, "PBEsol": -0.67, "RPBE": -0.63}, {"member": "B as an interstitial", "note": "For B as an interstitial, at the boundary: its lowest form also has Si of the clean cell over 0.7 Å from any site, as when the guest pushes an atom aside or takes its place.", "r²SCAN": -2.17, "PBEsol": -2.0, "RPBE": -1.94}, {"member": "N as an interstitial", "r²SCAN": -2.35, "PBEsol": -1.96, "RPBE": -1.97}, {"member": "O as an interstitial", "r²SCAN": -1.9, "PBEsol": -1.66, "RPBE": -1.71}, {"member": "F as an interstitial", "note": "For F as an interstitial, at the boundary: its lowest form also has Si of the clean cell over 0.7 Å from any site, as when the guest pushes an atom aside or takes its place.", "r²SCAN": -2.25, "PBEsol": -2.03, "RPBE": -2.08}, {"member": "the Si interstitial", "r²SCAN": -2.82, "PBEsol": -2.9, "RPBE": -2.79}, {"member": "the Mo interstitial", "note": "At the boundary its lowest form is Mo on Si and what that has displaced, which in r²SCAN is 0.22 eV under the lowest listed one with no antisite. For the Mo interstitial, at the boundary: its lowest form has an atom on another element's site, and might come apart. For the Mo interstitial, at the boundary: its highest hop along [1-20] moves 4 atoms at once, by 7.6 Å in all, in a cell only 8.4 Å wide, so its barrier may depend on that width.", "r²SCAN": -3.82, "PBEsol": -3.74, "RPBE": -3.57}], "agreement": {"margin": 0.05, "all methods": {"on_each_member's_sign": {"agree": 7, "disagree": 0}, "on_each_pair's_order": {"agree": 18, "too_close_to_tell": 2}}, "PBEsol against r²SCAN": {"on_each_member's_sign": {"agree": 7, "disagree": 0}, "on_each_pair's_order": {"agree": 18, "too_close_to_tell": 2}, "mean_difference": 0.134, "mean_absolute_difference_as_percent_of_the_mean_size": 7.9, "mean_absolute_difference_in_changes_between_members_as_percent_of_their_mean_size": 18.7}, "RPBE against r²SCAN": {"on_each_member's_sign": {"agree": 7, "disagree": 0}, "on_each_pair's_order": {"agree": 19}, "mean_difference": 0.173, "mean_absolute_difference_as_percent_of_the_mean_size": 8.1, "mean_absolute_difference_in_changes_between_members_as_percent_of_their_mean_size": 15.0}}}]}